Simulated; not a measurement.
{"formula": "Sc4AsTe4", "space_group": "C2/m", "property": "plasma frequency and Fermi velocity", "method": {"name": "r²SCAN+rVV10", "program": "The DFT code and BoltzTraP2 26.3.1", "known_error": "In our tests on 28 metals, its plasma frequencies missed the measured ones by 13% in the median and were mostly too high, most of all in the magnets Fe and FeSn, at 1.7 and 2.6 times the measured."}, "notes": ["BoltzTraP2 interpolated the bands from 637 irreducible k-points. The sums over the Fermi surface are at 300 K, without spin–orbit coupling. The plasma frequency is Drude's, unscreened. All electrons are taken to have one mean free path λ, which isn't calculated. Correlations that make electrons heavier are left out."], "structure": {"cell": {"a": 13.505, "b": 4.038, "c": 9.969, "beta": 120.14}, "sites": [["Sc", "4i", 0.1919, 0, 0.2908], ["Sc", "4i", 0.4101, 0, 0.0918], ["As", "2a", 0, 0, 0], ["Te", "4i", 0.1945, 0, 0.7977], ["Te", "4i", 0.4009, 0, 0.5962]], "relaxed_in": "r²SCAN+rVV10", "starting_structure": "a guess, made by putting other elements into another crystal's structure, and relaxing or resizing it with learned potentials"}, "values": {"plasma_frequency_eV": 2.59, "rms_fermi_velocity_1e5_m_per_s": 4.72, "resistivity_times_mean_free_path_1e-16_ohm_m2": 35.8, "lowest_plasma_frequency_eV": 2.1, "highest_plasma_frequency_eV": 3.12, "resistivity_times_mean_free_path_along_best_axis_1e-16_ohm_m2": 26.2, "resistivity_times_mean_free_path_along_worst_axis_1e-16_ohm_m2": 52.9}, "ground_state": {"method": "r²SCAN+rVV10", "program": "dft", "energy_above_hull_meV_per_atom": 11, "magnetic_order": "none"}, "notes_on_the_results": {"notes": ["The plasma frequency is 3.12 eV along b, 2.44 normal to the bc plane and 2.10 along c, with a root mean square of 2.59. On their own k-mesh, these sums have 0.30 states per eV and atom at the Fermi level.", "The resistivity times λ is 26.2 × 10⁻¹⁶ Ω m² along b, 37.5 at 6° from the normal to the bc plane and 52.9 at 6° from c, with a harmonic mean of 35.8."]}, "run_times": {"this_property": ["r²SCAN+rVV10 single point with band energies, 5 runs (9 atoms, 200 k-points): from 10 s (bands at 88 k-points) to 24 s (bands at 320 k-points) on 16 vCPUs (AMD EPYC), summing to 79 s.", "BoltzTraP2, band interpolation and Boltzmann transport, 3 runs (9 atoms, 3 bands): from 1 s (88 irreducible k-points) to 3 s (637 irreducible k-points) on 4 vCPUs (AMD EPYC), summing to 6 s.", "Together these used 21 vCPU-minutes."]}}